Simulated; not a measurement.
{"formula": "Na5TlS4", "space_group": "P2_1/m", "property": "orbital make-up of the electronic states", "method": {"name": "r²SCAN, with Löwdin's projections of the states", "program": "our DFT code", "known_error": "In our tests on 61 crystals, our DFT code and VASP agreed within 0.05 eV on a centre and 1 point on a share nine times in ten, but another choice of orbitals often changes a share by 10 to 60% of itself, and typically moves a centre by 0.1 eV, or by 0.3 for an early metal's d and 0.7 for a metal's p."}, "notes": ["Our DFT code projects the states on free atoms' orbitals, made orthogonal by Löwdin's method, and our own script averages over energy, so counts and shares are approximate.", "A shell's centre is the mean energy of the middle 80% of its filled states, over all its element's atoms, and its marks are the means around their 10% and 90% points. Its count includes its share of the bonds, so a formally empty shell has one too.", "Energies are from the valence-band top, and states are counted down to −17 eV. A shell may have gaps between its marks, so its centre is a mean and needn't be a level. Weight in a distant band can pull a mark far out, and the centre too.", "The shares of the highest filled and the lowest empty state are means over any states that are degenerate with them. Those within 0.3 eV can differ, since a flatter band nearby can outweigh that state.", "The rest of the states lies in shells that aren't named, such as most elements' outer s, or in no orbital, as between the atoms. At the lowest empty state it is so large that the named shells are a poor description. Most metals' empty p shells aren't projected on, so their neighbours' counts and shares take in part of that weight.", "These states are calculated without spin–orbit coupling, which would split Tl 6p.", "The remaining notes are on the crystal's structure and ground state.", "The gap in r²SCAN is typically 20 to 30% too narrow, by our tests."], "structure": {"cell": {"a": 6.789, "b": 8.854, "c": 7.83, "beta": 90.79}, "sites": [["Na", "2a", 0, 0, 0], ["Na", "2e", 0.0166, 0.25, 0.4751], ["Na", "2e", 0.3323, 0.25, 0.8368], ["Na", "4f", 0.3444, 0.5155, 0.3344], ["Tl", "2e", 0.6372, 0.25, 0.1726], ["S", "2e", 0.2593, 0.25, 0.1757], ["S", "2e", 0.7642, 0.25, 0.8684], ["S", "4f", 0.2319, 0.5149, 0.6702]], "relaxed_in": "r²SCAN", "starting_structure": "a guess, made by putting other elements into another crystal's structure, and relaxing or resizing it with learned potentials"}, "values": {"filled_shells": {"Tl 6s": {"electrons_per_atom": 1.2, "centre_eV": -6.07, "lower_mark_eV": -11.7, "upper_mark_eV": -5.1}, "Tl 6p": {"electrons_per_atom": 1.6, "centre_eV": null, "lower_mark_eV": null, "upper_mark_eV": -1.5}, "S 3p": {"electrons_per_atom": 5.1, "centre_eV": -1.14, "lower_mark_eV": -2.7, "upper_mark_eV": -0.4}}, "shares_within_0.3_eV_of_the_valence_band_top_percent": {"S 3p": 97, "the rest": 3}, "shares_within_0.3_eV_of_the_conduction_band_bottom_percent": {"S 3p": 40, "Tl 6s": 22, "Tl 6p": 1, "the rest": 38}, "shares_of_the_highest_filled_state_percent": {"S 3p": 98, "the rest": 2}, "shares_of_the_lowest_empty_state_percent": {"S 3p": 32, "Tl 6s": 18, "the rest": 50}}, "ground_state": {"method": "r²SCAN", "program": "our DFT code", "energy_above_hull_meV_per_atom": 0, "magnetic_order": "none"}, "notes_on_the_results": {"notes": ["Part of Tl 6p lies far down, among the s bands, which pull its lower mark down to −11.7 eV, and can pull its centre too, which comes out at −4.44 eV, so neither is given as a value."]}, "run_times": {"this_property": ["Our DFT code, r²SCAN single point with density of states (20 atoms, 48 k-points, 392-point k-mesh for the density of states): 35 s on 16 vCPUs (AMD EPYC)."]}}